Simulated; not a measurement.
{"film": "amorphous In–Zn oxide (In:Zn = 1:3)", "defect": "one added O", "series": "Added O atoms in amorphous In–Zn oxide (In:Zn = 1:3), from site to site", "method": "Plane-wave PAW DFT in our DFT code, at the one k-point (¼, ¼, ¼) and at the film's own fixed lattice. r²SCAN found the structures, with the middle of a smooth cutoff at 330 eV in the searches and then at 540 eV. HSE06, DD-PBE0 and HISS are single points at those structures, at 510 eV. DD-PBE0 has 1/ε∞ = 0.252 of exact exchange, by the film's calculated ε∞, and HISS is a double range-separated hybrid. An even number of electrons was relaxed without spin, and then tested for a lower magnetic state in r²SCAN, but in the hybrids only at a peroxide's saddles with a narrow gap. \"HSE06, relaxed\" is no single point, but has each structure converged again in HSE06. At each charge DFT relaxed starting structures about the site. Where a first round of those gave a form of the wanted sort, with an even number of electrons, a learned potential proposed more. The lowest form of that sort was taken, which needn't be the lowest in the cell. Where hops were searched, it then settled, step by step, into any lower minimum that it reaches with its charge kept, either over less than 0.2 eV or, if that minimum is no hop away, by a way no higher than its lowest hop. The film wasn't annealed about it. At −2 the added O is an oxide ion like the rest, and is taken to be the one that is left over when all O are matched to the perfect film's sites by the least movement. At 0 two O are bonded, as a peroxide. The first starts lay within about 3.5 Å of the chosen O, and were followed wherever they relaxed to. The charge −1, which has one hole within 4.2 Å of the added O, was searched from their forms. A single hole counts as trapped if two atoms have at least 0.45 of its spin in r²SCAN, by Hirshfeld's moments. r²SCAN tends to spread a hole, and to distort the film too little about it. It may find none where a hybrid would, and the hybrids' single points may bind one too weakly. That, or a missed form, would make the correlation energy U too low. So a hole was also relaxed in HSE06 directly, with the metals pushed back from one O near the defect, and the spin set there. It began from r²SCAN's lowest minimum, or from the form with no hole, and r²SCAN's starts may include its result. In \"HSE06, relaxed\", levels and comparisons between sites take the lower of the two forms, unless that hole went over 4.2 Å away. Where it's over 0.1 eV the lower, those comparisons leave out the other methods' values that involve this charge, as a film's means always do. They leave out those values in every method where HSE06's hole didn't stay at the defect, and r²SCAN's lies over 0.2 eV above one that spread or went elsewhere. A hop moves the defect by over 1.5 Å, or changes which anions are bonded to each other. It keeps its charge all the way, and in r²SCAN has a barrier back of at least 0.15 eV. Ways on which the charge leaves for a band weren't aimed at, and don't count. An oxide ion often moves by pushing on the next, so any O within 3 Å of it may make that move. But where the spare's own place moves no more than 1.5 Å, it's called a rearrangement, and isn't ranked among the ion's hops. A peroxide's paths were searched without spin, so a lower one on which its two holes part would be missed. A hop's barrier is r²SCAN's highest saddle over the start, with no zero-point energy or correction for images. Where it has several, those within 0.1 eV of that one were tested too, and some lower ones, as where its prefactor is large. So was every saddle at which a peroxide's bond is over 1.6 Å long, or shared with a third O, as the hybrids raise those. Its rate adds the waiting time over any of them that lengthens the wait by a quarter or more in some method. An untested one may still be the slowest. A rate is along that one way, and counts no time in any minimum but the start. A hop's end may fall further. A single hop may be undone, so these aren't the activation energies of diffusion. Climbing-image nudged elastic bands (NEBs) ran towards the likeliest neighbouring minima. A saddle was sought at each hump, and any that converged was relaxed down both sides, until saddles, or NEBs with no hump, joined the two ends, or a few rounds had run. The lowest hops found are given, with each sort of end in turn. Rates are from harmonic transition-state theory with quantum modes and no thermal expansion, times Skodje and Truhlar's tunnelling factor for a parabolic barrier. A prefactor is one saddle's rate divided by exp(−barrier/kT), so it includes the zero-point energy, which the barrier leaves out. Every method's rate has r²SCAN's prefactor, in which any other mode within 15 cm⁻¹ of zero counts as 15. The modes are the whole cell's, at the lower cutoff. Structures and charges are r²SCAN's. A way that was still unjoined after a few rounds of NEBs was dropped, unless those put it under every joined hop, in which case more were run. In, Ga and Zn count as bonded to O, F or N within 2.65, 2.35 and 2.5 Å, and to Cl within 0.35 more. Two anions are bonded within 2.1 Å, or 2.3 with Cl. A metal's count of O leaves out an added O₂. Its bond to O is broken or made if it passes that length by 0.15 Å on both sides.", "film's_making": "The film is modelled by 7 cubic, periodic and stoichiometric cells of 153 atoms, with no surface and no hydrogen of their own. A learned potential cooled each from a melt, at 30 K/ps from 1,900 to 700 K, at no pressure. Most compositions were cooled more slowly, but those like this one then tend to crystallise. 3 more of this film's cells were dropped for beginning to crystallise. r²SCAN relaxed the cells to zero pressure, though a cube keeps a shear stress of about 1 GPa, and aged them: it put a vacancy (neutral, and +2) or a proton at each O, or a hydride beside each metal atom, relaxed, undid that and relaxed again, and kept any form that was over 0.04 eV lower with no O–O or metal–metal bond. A wider search can still find lower ones. A sputtered or ALD film isn't made so, and its structure may differ.", "known_errors": "At 14 sites of seven such defects in two compositions, r²SCAN's search was repeated with about twice the starts and paths. Two, of F and Cl in an O's place, found lower starts and hadn't ended. Of the others' 14 lowest barriers, eight stayed within 0.05 eV, and six fell, by 3 to 23%, so a lower hop is often missed. Converged again in cells four times as large, in r²SCAN at the lower cutoff, 13 barriers moved by 0.06 eV (root mean square; 4% of their mean), and one of them by about 20%. Another, which moves 26 atoms, didn't converge there. At the same structures, 94 r²SCAN barriers, none of them O₂'s, differed in VASP by 0.05 eV (root mean square; 4% of their mean), and the oxide ion's by 9%. Against the RPA at the same structures, 131 barriers of F, Cl, N₂ and the oxide ion differed by 8% in r²SCAN, 4% in HSE06, 5% in DD-PBE0 and 14% in HISS (root mean squares, over their mean of 1.3 eV). But 31 of a peroxide were on average 5% under the RPA's in r²SCAN, and 28% over it in HSE06, 33% in DD-PBE0 and 55% in HISS. These defects' prefactors weren't tested, and nor was the harmonic approximation.", "lab_check": "We know of no measured barrier or rate that is surely this defect's, so these values are unchecked.", "cell": {"atoms": "In18 Zn54 O81", "side_Å": 12.39, "film's_density_g/cm³": 6.03}, "site": "cell 3, site 134, an O that was chosen at random, apart from its cell's others", "charges": [{"charge": "−2", "start": {"it_is": "an oxide ion", "its_anions": [{"atom": "O", "its_metals_(and_how_many_O_each_has)": "Zn at 1.96 Å (4 O), Zn at 2.00 Å (4 O), Zn at 2.01 Å (4 O), Zn at 2.02 Å (4 O)", "Bader_charge_e": -1.28}]}, "other_charges'_lowest_forms,_with_electrons_at_the_conduction_edge": {"0": {"away_Å": 6.7, "over_this_start,_with_that_move_but_no_barrier_eV": {"r²SCAN": 0.88, "HSE06": 1.07, "DD-PBE0": 1.7, "HISS": 1.74, "HSE06, relaxed": 1.11}}, "−1": {"away_Å": 0.2, "over_this_start,_with_that_move_but_no_barrier_eV": {"r²SCAN": 0.67, "HSE06": 1.06, "DD-PBE0": 1.38, "HISS": 1.48, "HSE06, relaxed": 1.05}}}, "search": "43 relaxations at neighbouring places, 34 NEBs and 31 saddles, some of which may be the same", "hops": [{"hop": "the spare oxide ion moves on", "the_spare's_place_moves,_whichever_O_takes_it,_by_Å": 4.14, "saddles_on_the_way": 2, "film's_change": {"furthest_move": "O by 1.82 Å", "move_over_0.5_Å": "4 O and 1 Zn", "bonds_broken": "2 In–O and 4 Zn–O", "bonds_made": "3 In–O and 4 Zn–O"}, "saddle": {"its_unstable_mode_moves_most": "O", "moving_O's_metals": "Zn at 1.91 Å (4 O), Zn at 1.91 Å (4 O), Zn at 1.93 Å (4 O)", "atoms_within_3.5_Å_of_the_moving_O_xyz": "O 0.00 0.00 0.00; Zn -1.77 0.71 -0.16; Zn 1.14 1.08 -1.09; Zn -0.27 -0.94 1.66; O 2.53 0.98 0.30; O -2.58 -1.17 -0.18; Zn 1.26 -2.35 -1.02; O 1.43 -0.29 2.51; O -0.40 -0.39 -2.93; In 1.51 1.85 1.88; O -1.86 -0.15 2.56; O -1.87 2.49 0.67; O 0.15 2.60 -1.88; O -0.74 -2.83 1.64; O 2.24 -2.47 0.59; O -2.54 1.17 -1.94; Zn -1.71 -2.94 -0.24", "imaginary_wavenumber_cm⁻¹": 112}, "end": {"it_is": "an oxide ion", "its_anions": [{"atom": "O", "its_metals_(and_how_many_O_each_has)": "Zn at 1.93 Å (4 O), Zn at 1.99 Å (5 O), In at 2.16 Å (5 O), In at 2.19 Å (6 O)", "Bader_charge_e": -1.29}]}, "end_over_the_start_eV": {"r²SCAN": -0.22, "HSE06": -0.37, "DD-PBE0": -0.37, "HISS": -0.48, "HSE06, relaxed": -0.38}, "barrier_eV": {"r²SCAN": 0.55, "HSE06": 0.42, "DD-PBE0": 0.42, "HISS": 0.25, "HSE06, relaxed": 0.41}, "barrier's_range_across_methods": {"eV": 0.3, "percent_of_their_mean": 72}, "zero-point_change_eV": 0.06, "rates": {"100 °C": {"prefactor_THz": 1.4, "log10_of_the_rate_per_second": {"r²SCAN": 4.7, "HSE06": 6.5, "DD-PBE0": 6.4, "HISS": 8.7, "HSE06, relaxed": 6.6}, "range_in_decades": 4.0}, "250 °C": {"prefactor_THz": 1.9, "log10_of_the_rate_per_second": {"r²SCAN": 7.0, "HSE06": 8.2, "DD-PBE0": 8.2, "HISS": 9.9, "HSE06, relaxed": 8.3}, "range_in_decades": 2.9}, "400 °C": {"prefactor_THz": 2.2, "log10_of_the_rate_per_second": {"r²SCAN": 8.2, "HSE06": 9.2, "DD-PBE0": 9.2, "HISS": 10.5, "HSE06, relaxed": 9.3}, "range_in_decades": 2.2}}}, {"hop": "the spare oxide ion moves on", "the_spare's_place_moves,_whichever_O_takes_it,_by_Å": 7.75, "saddles_on_the_way": 3, "film's_change": {"furthest_move": "O by 2.81 Å", "move_over_0.5_Å": "5 O, 3 Zn and 1 In", "bonds_broken": "2 In–O and 10 Zn–O", "bonds_made": "3 In–O and 11 Zn–O"}, "saddle": {"its_unstable_mode_moves_most": "O", "moving_O's_metals": "Zn at 1.87 Å (4 O), Zn at 1.95 Å (4 O), Zn at 2.01 Å (5 O)", "atoms_within_3.5_Å_of_the_moving_O_xyz": "O 0.00 0.00 0.00; Zn -0.92 -0.30 -1.60; Zn -1.12 1.60 0.06; Zn 0.90 -0.16 1.79; Zn -0.81 -2.22 1.37; O 2.03 1.51 1.33; O 0.60 -0.49 -2.77; In 2.38 0.20 -1.85; O -0.53 0.67 2.90; O 1.21 -2.08 1.86; O -0.52 -3.05 -0.41; O -1.38 2.12 -1.86; O -0.14 3.04 0.81; Zn -2.29 0.22 2.23; O -2.64 -1.42 1.18; O -2.96 1.38 0.63; O 2.48 -2.02 -1.37; O -2.77 -0.28 -2.10", "imaginary_wavenumber_cm⁻¹": 70}, "end": {"it_is": "an oxide ion", "its_anions": [{"atom": "O", "its_metals_(and_how_many_O_each_has)": "Zn at 1.97 Å (4 O), Zn at 2.00 Å (5 O), Zn at 2.08 Å (5 O), In at 2.25 Å (6 O)", "Bader_charge_e": -1.29}]}, "end_over_the_start_eV": {"r²SCAN": 0.5, "HSE06": 0.44, "DD-PBE0": 0.45, "HISS": 0.34, "HSE06, relaxed": 0.41}, "barrier_eV": {"r²SCAN": 0.7, "HSE06": 0.63, "DD-PBE0": 0.64, "HISS": 0.5, "HSE06, relaxed": 0.61}, "barrier's_range_across_methods": {"eV": 0.2, "percent_of_their_mean": 32}, "zero-point_change_eV": 0.05, "other_saddles_that_slow_it": [{"over_r²SCAN's_highest_eV": {"r²SCAN": -0.11, "HSE06": -0.05, "DD-PBE0": -0.05, "HISS": 0.01}, "imaginary_wavenumber_cm⁻¹": 33, "zero-point_change_eV": 0.04, "prefactor_THz": {"100 °C": 0.83, "250 °C": 1.0, "400 °C": 1.1}}], "rates": {"100 °C": {"prefactor_THz": 1.3, "log10_of_the_rate_per_second": {"r²SCAN": 2.6, "HSE06": 3.4, "DD-PBE0": 3.4, "HISS": 4.8, "HSE06, relaxed": 3.7}, "range_in_decades": 2.2}, "250 °C": {"prefactor_THz": 1.8, "log10_of_the_rate_per_second": {"r²SCAN": 5.4, "HSE06": 5.9, "DD-PBE0": 5.9, "HISS": 6.9, "HSE06, relaxed": 6.2}, "range_in_decades": 1.5}, "400 °C": {"prefactor_THz": 2.0, "log10_of_the_rate_per_second": {"r²SCAN": 6.9, "HSE06": 7.3, "DD-PBE0": 7.3, "HISS": 8.0, "HSE06, relaxed": 7.5}, "range_in_decades": 1.1}}, "notes": ["At the end, in r²SCAN, the highest filled level lies over the conduction edge or within 0.3 eV of it, so in a larger cell the band may take its electrons.", "Its rates count the other saddle given too, while the barrier and the prefactor beside them are those of r²SCAN's highest alone. A height over it is from single points at both saddles, as the search left them, with spin tested only at a narrow gap. Relaxed HSE06 takes HSE06's."]}], "barriers_of_the_other_hops_that_were_found,_in_r²SCAN_at_the_lower_cutoff_eV": [0.89, 1.12, 1.36, 1.4, 1.56, 1.69], "notes": ["While its hops were searched, it settled 0.48 eV under the first search's lowest form, in r²SCAN, and they start from there.", "r²SCAN's search also met a minimum 0.22 eV under the start, with the defect 4.2 Å away and 6 of the atoms moved by over 0.5 Å."]}, {"charge": "0", "start": {"it_is": "a peroxide ion", "bonds": ["O–O at 1.502 Å"], "its_anions": [{"atom": "O", "its_metals_(and_how_many_O_each_has)": "Zn at 1.98 Å (4 O), Zn at 2.04 Å (4 O), Zn at 2.42 Å (5 O)", "Bader_charge_e": -0.72}, {"atom": "O", "its_metals_(and_how_many_O_each_has)": "Zn at 1.98 Å (4 O), Zn at 2.04 Å (4 O)", "Bader_charge_e": -0.7}]}, "other_charges'_lowest_forms,_with_electrons_at_the_conduction_edge": {"−1": {"away_Å": 6.7, "over_this_start,_with_that_move_but_no_barrier_eV": {"r²SCAN": -0.21, "HSE06": -0.01, "DD-PBE0": -0.32, "HISS": -0.27, "HSE06, relaxed": -0.06}}, "−2": {"away_Å": 6.7, "over_this_start,_with_that_move_but_no_barrier_eV": {"r²SCAN": -0.88, "HSE06": -1.07, "DD-PBE0": -1.7, "HISS": -1.74, "HSE06, relaxed": -1.11}}}, "search": "36 relaxations at neighbouring places, 14 NEBs and 20 saddles, some of which may be the same", "hops": [{"hop": "the O–O bond passes to another pair of O", "saddles_on_the_way": 1, "film's_change": {"furthest_move": "O by 1.30 Å", "move_over_0.5_Å": "1 O and 2 Zn", "bonds_broken": "2 Zn–O", "bonds_made": "1 Zn–O"}, "saddle": {"its_unstable_mode_moves_most": "O", "bonds": ["O–O at 1.942 Å", "O–O at 2.018 Å"], "its_anions": [{"atom": "O", "its_metals_(and_how_many_O_each_has)": "Zn at 2.03 Å (4 O), Zn at 2.04 Å (4 O), Zn at 2.05 Å (5 O)", "Bader_charge_e": -0.73}, {"atom": "O", "its_metals_(and_how_many_O_each_has)": "Zn at 1.98 Å (4 O), Zn at 2.10 Å (5 O), Zn at 2.28 Å (5 O), In at 2.33 Å (6 O)", "Bader_charge_e": -1.01}, {"atom": "O", "its_metals_(and_how_many_O_each_has)": "Zn at 1.96 Å (4 O), Zn at 2.00 Å (4 O), Zn at 2.05 Å (4 O)", "Bader_charge_e": -1.02}], "moving_O's_metals": "Zn at 2.03 Å (4 O), Zn at 2.04 Å (4 O), Zn at 2.05 Å (5 O)", "atoms_within_3.5_Å_of_the_moving_O_xyz": "O 0.00 0.00 0.00; O 1.78 0.77 0.03; O -1.69 -1.06 0.32; Zn -1.02 -0.73 -1.59; Zn -1.25 1.58 -0.31; Zn 0.91 -0.38 1.80; O -0.59 0.53 2.69; Zn -0.59 -2.54 1.10; Zn -2.28 0.08 1.80; O -0.13 2.88 0.53; O 0.45 -0.63 -2.87; O 1.28 -2.28 1.66; In 2.34 0.09 -2.12; O -1.43 2.07 -2.17; O -3.08 1.28 0.27; O -0.48 -3.23 -0.75; Zn 1.86 2.83 -0.36", "imaginary_wavenumber_cm⁻¹": 260}, "end": {"it_is": "a peroxide ion", "bonds": ["O–O at 1.499 Å"], "its_anions": [{"atom": "O", "its_metals_(and_how_many_O_each_has)": "Zn at 2.04 Å (4 O), Zn at 2.14 Å (4 O), Zn at 2.22 Å (4 O)", "Bader_charge_e": -0.68}, {"atom": "O", "its_metals_(and_how_many_O_each_has)": "Zn at 2.02 Å (4 O), Zn at 2.19 Å (5 O), In at 2.28 Å (6 O)", "Bader_charge_e": -0.74}]}, "end_over_the_start_eV": {"r²SCAN": 0.62, "HSE06": 0.73, "DD-PBE0": 0.73, "HISS": 0.83, "HSE06, relaxed": 0.72}, "barrier_eV": {"r²SCAN": 1.07, "HSE06": 1.58, "DD-PBE0": 1.61, "HISS": 2.02, "HSE06, relaxed": 1.57}, "barrier's_range_across_methods": {"eV": 0.95, "percent_of_their_mean": 60}, "zero-point_change_eV": -0.06, "rates": {"100 °C": {"prefactor_THz": 35.0, "log10_of_the_rate_per_second": {"r²SCAN": -0.9, "HSE06": -7.9, "DD-PBE0": -8.2, "HISS": -13.8, "HSE06, relaxed": -7.6}, "range_in_decades": 12.8}, "250 °C": {"prefactor_THz": 26.0, "log10_of_the_rate_per_second": {"r²SCAN": 3.1, "HSE06": -1.8, "DD-PBE0": -2.1, "HISS": -6.1, "HSE06, relaxed": -1.7}, "range_in_decades": 9.2}, "400 °C": {"prefactor_THz": 23.0, "log10_of_the_rate_per_second": {"r²SCAN": 5.3, "HSE06": 1.5, "DD-PBE0": 1.3, "HISS": -1.8, "HSE06, relaxed": 1.6}, "range_in_decades": 7.1}}}], "barriers_of_the_other_hops_that_were_found,_in_r²SCAN_at_the_lower_cutoff_eV": [1.52, 1.98, 2.26], "notes": ["In r²SCAN, HSE06, DD-PBE0, HISS and relaxed HSE06, another charge's lowest form lies under the top of every hop that was found, so it may sooner change its charge in a film that has free electrons. Doing so in place may take more."]}], "note_on_the_runs": "A run of rough relaxations has up to four, with the time of all and the steps of the longest.", "run_times": ["rough r²SCAN relaxations of a search, in our DFT code, 21 runs (154 atoms): 135 to 1,496 s each on 4 vCPUs (AMD EPYC, Intel Xeon).", "rough r²SCAN bands, with their saddles and descents, in our DFT code, 48 runs (154 atoms): 208 to 3,388 s each on 4 vCPUs (AMD EPYC, Intel Xeon).", "r²SCAN saddle search and single point, in our DFT code, 3 runs (154 atoms): 203 to 305 s each on 8 vCPUs (AMD EPYC).", "single points in HSE06, DD-PBE0, HISS, with the search for lower states, in our DFT code, 6 runs (154 atoms): 34 to 42 s each on one H100.", "HSE06 saddle search and single point, in our DFT code, 3 runs (154 atoms): 29 to 32 s each on one H100.", "r²SCAN relaxation and single point, in our DFT code, 3 runs (154 atoms): 162 to 277 s each on 8 vCPUs (AMD EPYC, Intel Xeon).", "HSE06 relaxation and single point, in our DFT code, 3 runs (154 atoms): 19 to 23 s each on one H100.", "the whole cell's rough r²SCAN force constants, by finite differences, in our DFT code, 6 runs (154 atoms): 143 to 172 s each on one H100.", "single points in r²SCAN, HSE06, DD-PBE0, HISS, with the search for lower states, in our DFT code, 2 runs (154 atoms): 36 to 37 s each on one H100."]}